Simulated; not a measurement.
{"series": "Adsorption of the hydrogen halides on GaN(10-10), with one F on each top Ga and one H on each top N", "what_changes": "the halogen", "about": "These values are gathered from the members' own records, and the series may have further members that aren't given here. A pair of members is compared in the methods that have both. The methods disagree on it if two put it in opposite orders, each by more than any stated margin, and it's otherwise too close to tell if one is within that margin. Signs are counted likewise. A percentage is null where the mean size is within the margin. Agreement between methods doesn't show that they're right.", "quantities": [{"quantity": "adsorption energy, in eV", "methods_and_checks": ["Plane-wave PAW DFT, with one adsorbate in a periodic slab's cell. A learned potential proposed the poses, r²SCAN+rVV10 relaxed the best, and the other functionals took its lowest structure, which they relaxed again on metals and left as it was elsewhere, so another form may be lower in them. Each value is for the lowest structure found in which the adsorbate stays whole, counted from the clean slab and the free adsorbate, and is negative for binding. A member that reacted in every start, or in effect in its lowest structure, is missing. Reactions weren't searched for and no barrier was calculated, so a member with no remark on a lower product may be only metastable too. Members can also differ in their cell, as each one's coverage shows, and unlike surfaces in their slab's thickness and in how fully they're ended."], "members": [{"member": "HF", "note": "1.0 per nm²; hydrogen-bonded; its class is unchecked against measurements", "r²SCAN+rVV10": -0.62, "rev-vdW-DF2": -0.5, "RPBE-D3": -0.45, "HSE06-D3": -0.53, "ωB97M-V": -0.56}, {"member": "HCl", "note": "1.0 per nm²; hydrogen-bonded; the search also met a lower product of a reaction, at -0.85 eV in r²SCAN+rVV10; its class is unchecked against measurements", "r²SCAN+rVV10": -0.49, "rev-vdW-DF2": -0.41, "RPBE-D3": -0.43, "HSE06-D3": -0.48, "ωB97M-V": -0.48}, {"member": "HBr", "note": "1.0 per nm²; hydrogen-bonded; its class is unchecked against measurements", "r²SCAN+rVV10": -0.49, "rev-vdW-DF2": -0.4, "RPBE-D3": -0.44, "HSE06-D3": -0.51, "ωB97M-V": -0.48}], "agreement": {"margin": 0.05, "all methods": {"on_each_member's_sign": {"agree": 3, "disagree": 0}, "on_each_pair's_order": {"agree": 0, "disagree": 0, "too_close_to_tell": 3}}, "rev-vdW-DF2 against r²SCAN+rVV10": {"on_each_member's_sign": {"agree": 3, "disagree": 0}, "on_each_pair's_order": {"agree": 2, "disagree": 0, "too_close_to_tell": 1}, "mean_difference": 0.0967, "mean_absolute_difference_as_percent_of_the_mean_size": 18.1, "mean_absolute_difference_in_changes_between_members_as_percent_of_their_mean_size": 30.8}, "RPBE-D3 against r²SCAN+rVV10": {"on_each_member's_sign": {"agree": 3, "disagree": 0}, "on_each_pair's_order": {"agree": 0, "disagree": 0, "too_close_to_tell": 3}, "mean_difference": 0.0933, "mean_absolute_difference_as_percent_of_the_mean_size": 17.5, "mean_absolute_difference_in_changes_between_members_as_percent_of_their_mean_size": 92.3}, "HSE06-D3 against r²SCAN+rVV10": {"on_each_member's_sign": {"agree": 3, "disagree": 0}, "on_each_pair's_order": {"agree": 0, "disagree": 0, "too_close_to_tell": 3}, "mean_difference": 0.0267, "mean_absolute_difference_as_percent_of_the_mean_size": 7.5, "mean_absolute_difference_in_changes_between_members_as_percent_of_their_mean_size": 84.6}, "ωB97M-V against r²SCAN+rVV10": {"on_each_member's_sign": {"agree": 3, "disagree": 0}, "on_each_pair's_order": {"agree": 2, "disagree": 0, "too_close_to_tell": 1}, "mean_difference": 0.0267, "mean_absolute_difference_as_percent_of_the_mean_size": 5.0, "mean_absolute_difference_in_changes_between_members_as_percent_of_their_mean_size": 38.5}}}]}